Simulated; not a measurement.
{"subject": "Diffusion of In in place of Al, with one Al vacancy, along the Σ3 (112)[1-10] symmetric tilt boundary of Al3Sc (L12)", "series": ["Vacancies, alone or with a guest, diffusing along the Σ3 (112)[1-10] symmetric tilt boundary of Al3Sc (L12), in which the moving element changes", "Diffusion of In in place of Al, with one Al vacancy, along grain boundaries of Al3Sc (L12), in which the boundary changes"], "method": "Plane-wave PAW r²SCAN, at a cutoff of 360 eV, with no spin–orbit coupling, zero-point energy, tunnelling or entropy. The periodic cell has 240 sites and one defect, 13.6 Å from its images. Its size is fixed, as are the atoms at its second boundary, 12.8 Å away. The perfect crystal's cell has 108 sites, and meshes that are about as dense. A learned potential proposed the defect's forms and the hops between them, some of several atoms at once, within about 4.5 Å of the boundary. An optimiser of ours then relaxed on r²SCAN's forces the forms that might be lowest, and the forms and saddles of the lowest routes, aiming at 0.03 eV/Å, on 2 k-points and with a Gaussian smearing of 0.25 eV. Those runs had no spin. It passed by those of the host's hops that the potential, corrected by the case's DFT results, put about 0.3 eV or more under their route's top. Hops in which atoms pass from site to site in a ring round the cell, or that take an antisite about half its width from the rest of the defect, were left out. Each relaxed hop was traced from end to end, in steps that move no atom by more than about 1 Å, so a short one may have no points but its ends and its top. No frequencies were calculated. Each energy is a single point on 15 k-points, with a search for lower electronic states, extrapolated from a smearing of 0.15 eV. There the program solves a few k-points and interpolates to the rest, and the search's trials take a coarser mesh. The other methods are such single points on r²SCAN's deciding structures, on 15 k-points, scaled to their own volume of Al3Sc: PBEsol (300 eV, lengths × 0.9961) and RPBE (300 eV, lengths × 1.0128). Lengths, charges and moments are r²SCAN's. A route is a chain of hops that carries In on without end, at least partly along the named direction, and its migration barrier is its highest point over that defect's lowest form. A guest and its vacancy or extra atom travel together, within about half the cell's width, so routes on which they part are left out. Of the host's atoms only Al was sent from site to site, so forms and routes with antisites weren't sought, though any that turned up count. They could raise or lower the barrier. Each migration barrier counts from the lowest state in its own cell, so where the boundary binds the mover it can have a higher one than the crystal and still carry more.", "known_errors": "In random cases without a gap, a second search, twice as hard and on another potential, changed the easiest direction's value by 0.03 eV on average (2% of the mean value), and by over 0.1 eV in 4 of 32, and the other direction's by 0.02 eV on average (1% of the mean value), and by over 0.1 eV in 3 of 32. In tests, mostly of metals' grain boundaries, a new search in a cell of about twice the area changed the easiest direction's value by 0.15 eV on average (8% of the mean value), and by over 0.1 eV in 7 of 12, and the other direction's by 0.13 eV on average (6% of the mean value), and by over 0.1 eV in 3 of 11. One ordered boundary or interface at 0 K isn't a real one, which is more disordered and has many routes. ", "lab_check": "Too few measurements could be compared to pass or fail our migration barriers in conducting compounds. The mean error of r²SCAN was 1.56 eV for 3 loosely measured activation energies of guests in films of TiN (205% of their size, with all of ours too high). Such measurements disagree widely, and a film may have open gaps between its grains.", "clean_boundary": {"method": "r²SCAN", "crystal": "L12", "sigma": 3, "disorientation_deg": 60.0, "energy_J_m2": 0.94, "excess_volume_A": 0.29, "roomiest_hole_radius_A": 2.17, "roomiest_hole_radius_in_the_bulk_A": 2.04, "repeat_in_coincidence_cells": 2, "found_by": "A search of 9,263 trials on interatomic potentials, ranked by the learned PET-MAD, varied the grains' slide, the boundary's number of atoms and its repeat, at the crystal's composition. r²SCAN relaxed the lowest candidates, and this is the lowest of those that ended soundly, or the simplest that ties with it. Another form lies within 3% of its energy.", "parted_faces": "That work of separation is to the faces that its cut leaves. "}, "in_the_perfect_crystal": [{"defect": "In in place of Al, with one Al vacancy", "searched": {"PET-MAD": {"starts": 30, "forms": 9, "paths": 23}, "r²SCAN": {"forms": 3, "paths": 3, "further_tops_looked_at": 4}}, "forms": [{"form": "A", "In": {"neighbours_A": {"Al": [2.87, 2.87, 2.94, 2.94, 3.0, 3.01, 3.03], "Sc": [2.9, 2.9, 2.97, 2.97]}, "next_atom_beyond_those_A": 3.95, "Voronoi_volume_A3": 19.7, "from_the_nearest_Al_site_A": 0.13, "Bader_charge_e": -0.95}, "emptiest_Al_site_before_it_was_emptied": {"neighbours_A": {"Sc": [2.89, 2.89, 2.89, 2.89], "Al": [2.89, 2.89, 2.89, 2.89, 2.89, 2.89, 2.89, 2.89]}, "next_atom_beyond_those_A": 4.09, "Voronoi_volume_A3": 17.1}, "nearest_atom_to_that_site_now_A": 2.76, "In_to_that_A": 2.76, "over_the_lowest_form_eV": {"r²SCAN": 0.0}}, {"form": "B", "In": {"neighbours_A": {"Al": [2.92, 2.92, 2.93, 2.93, 2.95, 2.95, 2.95, 2.95], "Sc": [2.92, 2.93, 2.93, 2.93]}, "next_atom_beyond_those_A": 4.02, "Voronoi_volume_A3": 17.9, "from_the_nearest_Al_site_A": 0.03, "Bader_charge_e": -1.0}, "emptiest_Al_site_before_it_was_emptied": {"neighbours_A": {"Sc": [2.89, 2.89, 2.89, 2.89], "Al": [2.89, 2.89, 2.89, 2.89, 2.89, 2.89, 2.89, 2.89]}, "next_atom_beyond_those_A": 4.09, "Voronoi_volume_A3": 17.1}, "nearest_atom_to_that_site_now_A": 2.86, "In_to_that_A": 4.12, "over_the_lowest_form_eV": {"r²SCAN": 0.2}}], "main_hops": [{"hop": 1, "between_forms": ["A", "A"], "atoms_that_move_A": [["In", 2.64]], "In_at_the_top": {"neighbours_A": {"Al": [2.63, 2.63, 3.05, 3.05], "Sc": [2.8, 2.8]}, "next_atom_beyond_those_A": 3.41, "Voronoi_volume_A3": 22.5, "Bader_charge_e": -0.89}, "top_over_its_two_ends_eV": {"r²SCAN": [0.88, 0.88]}, "top_over_the_lowest_form_eV": {"r²SCAN": 0.88}}, {"hop": 2, "between_forms": ["A", "one that isn't listed"], "atoms_that_move_A": [["Al", 2.81]], "Al_at_the_top": {"neighbours_A": {"Al": [2.54, 2.54, 2.92, 2.95], "Sc": [2.8, 2.8]}, "next_atom_beyond_those_A": 3.39, "Voronoi_volume_A3": 21.7, "Bader_charge_e": -0.72}, "top_over_the_lowest_form_eV": {"r²SCAN": 1.08}}, {"hop": 3, "between_forms": ["A", "B"], "atoms_that_move_A": [["Al", 2.84]], "Al_at_the_top": {"neighbours_A": {"Al": [2.57, 2.57, 3.07], "Sc": [2.75, 2.75], "In": [2.95]}, "next_atom_beyond_those_A": 3.34, "Voronoi_volume_A3": 21.8, "Bader_charge_e": -0.64}, "top_over_its_two_ends_eV": {"r²SCAN": [1.14, 0.95]}, "top_over_the_lowest_form_eV": {"r²SCAN": 1.14}}], "lowest_route_in_any_direction": {"hops_in_a_repeat": 6, "repeat_A": 4.09, "highest_hop": 3, "migration_barrier_eV": {"r²SCAN": 1.14, "PBEsol": 1.05, "RPBE": 0.99}}}], "at_the_boundary": [{"defect": "In in place of Al, with one Al vacancy", "searched": {"PET-MAD": {"starts": 292, "forms": 268, "paths": 410}, "r²SCAN": {"forms": 40, "paths": 28, "further_tops_looked_at": 12}}, "forms": [{"form": "A", "In": {"height_A": 2.22, "neighbours_A": {"Al": [2.79, 2.88, 2.91, 2.95, 3.01, 3.2, 3.26, 3.48], "Sc": [2.86, 2.97, 3.2, 3.36]}, "next_atom_beyond_those_A": 3.9, "Voronoi_volume_A3": 20.9, "from_the_nearest_Al_site_A": 0.1, "Bader_charge_e": -0.83}, "emptiest_Al_site_before_it_was_emptied": {"height_A": 0.87, "neighbours_A": {"Sc": [2.82, 2.82, 3.1], "Al": [2.84, 2.84, 2.9, 2.9, 2.98, 2.98, 3.04, 3.04]}, "next_atom_beyond_those_A": 3.5, "Voronoi_volume_A3": 18.5}, "nearest_atom_to_that_site_now_A": 2.74, "In_to_that_A": 3.41, "over_the_lowest_form_eV": {"r²SCAN": 0.0}}, {"form": "B", "In": {"height_A": 0.83, "neighbours_A": {"Al": [2.77, 2.83, 2.91, 2.93, 2.95, 3.03, 3.05], "Sc": [3.01, 3.02, 3.1]}, "next_atom_beyond_those_A": 3.86, "Voronoi_volume_A3": 21.0, "from_the_nearest_Al_site_A": 0.11, "Bader_charge_e": -0.85}, "emptiest_Al_site_before_it_was_emptied": {"height_A": 0.87, "neighbours_A": {"Sc": [2.82, 2.82, 3.1], "Al": [2.84, 2.84, 2.9, 2.9, 2.98, 2.98, 3.04, 3.04]}, "next_atom_beyond_those_A": 3.5, "Voronoi_volume_A3": 18.5}, "nearest_atom_to_that_site_now_A": 2.74, "In_to_that_A": 2.92, "over_the_lowest_form_eV": {"r²SCAN": 0.03}}, {"form": "C", "In": {"height_A": 1.76, "neighbours_A": {"Al": [2.76, 2.83, 2.88, 2.9, 2.96, 3.07, 3.1], "Sc": [2.9, 2.99, 3.03]}, "next_atom_beyond_those_A": 3.84, "Voronoi_volume_A3": 20.5, "from_the_nearest_Al_site_A": 0.15, "Bader_charge_e": -0.93}, "emptiest_Al_site_before_it_was_emptied": {"height_A": 0.87, "neighbours_A": {"Sc": [2.82, 2.82, 3.1], "Al": [2.84, 2.84, 2.9, 2.9, 2.98, 2.98, 3.04, 3.04]}, "next_atom_beyond_those_A": 3.5, "Voronoi_volume_A3": 18.5}, "nearest_atom_to_that_site_now_A": 2.7, "In_to_that_A": 2.7, "over_the_lowest_form_eV": {"r²SCAN": 0.07}}, {"form": "D", "In": {"height_A": 0.82, "neighbours_A": {"Al": [2.72, 2.9, 2.9, 2.97, 2.98, 3.14], "Sc": [2.89, 2.91, 2.99, 3.15]}, "next_atom_beyond_those_A": 3.9, "Voronoi_volume_A3": 20.4, "from_the_nearest_Al_site_A": 0.1, "Bader_charge_e": -1.07}, "emptiest_Al_site_before_it_was_emptied": {"height_A": 0.42, "neighbours_A": {"Al": [2.72, 2.72, 2.73, 2.76, 2.91, 2.97], "Sc": [2.76, 2.79, 2.88, 2.93]}, "next_atom_beyond_those_A": 3.67, "Voronoi_volume_A3": 17.3}, "nearest_atom_to_that_site_now_A": 2.57, "In_to_that_A": 2.7, "over_the_lowest_form_eV": {"r²SCAN": 0.18}}, {"form": "E", "In": {"height_A": 0.87, "neighbours_A": {"Sc": [2.83, 2.92, 3.2], "Al": [2.86, 2.92, 2.99, 3.02, 3.04, 3.06, 3.08]}, "next_atom_beyond_those_A": 3.57, "Voronoi_volume_A3": 21.1, "from_the_nearest_Al_site_A": 0.15, "Bader_charge_e": -0.69}, "emptiest_Al_site_before_it_was_emptied": {"height_A": 1.86, "neighbours_A": {"Al": [2.76, 2.78, 2.81, 2.84, 2.84, 2.86, 2.93, 2.99], "Sc": [2.91, 2.91, 2.92]}, "next_atom_beyond_those_A": 3.93, "Voronoi_volume_A3": 17.4}, "nearest_atom_to_that_site_now_A": 2.65, "In_to_that_A": 2.7, "over_the_lowest_form_eV": {"r²SCAN": 0.28}}, {"form": "F", "In": {"height_A": 0.84, "neighbours_A": {"Al": [2.77, 2.81, 2.88, 2.88, 2.93, 3.12, 3.2], "Sc": [2.91, 2.91, 3.03, 3.09]}, "next_atom_beyond_those_A": 3.84, "Voronoi_volume_A3": 19.0, "from_the_nearest_Al_site_A": 0.07, "Bader_charge_e": -1.11}, "emptiest_Al_site_before_it_was_emptied": {"height_A": 0.35, "neighbours_A": {"Al": [2.67, 2.78, 2.78, 2.82, 2.85, 2.9, 2.91], "Sc": [2.77, 2.79, 2.84]}, "next_atom_beyond_those_A": 3.46, "Voronoi_volume_A3": 17.1}, "nearest_atom_to_that_site_now_A": 2.59, "In_to_that_A": 3.98, "over_the_lowest_form_eV": {"r²SCAN": 0.32}}, {"form": "G", "In": {"height_A": 0.77, "neighbours_A": {"Sc": [2.86, 2.86, 3.13], "Al": [2.94, 2.94, 2.94, 2.94, 3.06, 3.06, 3.09, 3.09, 3.44, 3.44]}, "next_atom_beyond_those_A": 4.22, "Voronoi_volume_A3": 19.4, "from_the_nearest_Al_site_A": 0.11, "Bader_charge_e": -0.66}, "emptiest_Al_site_before_it_was_emptied": {"height_A": 1.91, "neighbours_A": {"Al": [2.67, 2.67, 2.82, 2.82, 2.83, 2.83, 2.92, 2.92], "Sc": [2.84, 2.9, 2.9]}, "next_atom_beyond_those_A": 3.89, "Voronoi_volume_A3": 16.6}, "nearest_atom_to_that_site_now_A": 2.6, "In_to_that_A": 3.79, "over_the_lowest_form_eV": {"r²SCAN": 0.52}}, {"form": "H", "In": {"height_A": 0.69, "neighbours_A": {"Al": [2.75, 2.9, 2.96, 3.07, 3.1, 3.11], "Sc": [2.87, 3.0, 3.03, 3.12]}, "next_atom_beyond_those_A": 3.76, "Voronoi_volume_A3": 21.5, "from_the_nearest_Al_site_A": 0.22, "Bader_charge_e": -0.93}, "emptiest_Al_site_before_it_was_emptied": {"height_A": 1.83, "neighbours_A": {"Al": [2.72, 2.73, 2.77, 2.78, 2.89, 2.99, 3.03], "Sc": [2.92, 2.94, 2.94, 3.18]}, "next_atom_beyond_those_A": 3.95, "Voronoi_volume_A3": 17.8}, "nearest_atom_to_that_site_now_A": 2.52, "In_to_that_A": 2.52, "over_the_lowest_form_eV": {"r²SCAN": 0.52}}, {"form": "I", "In": {"height_A": 0.71, "neighbours_A": {"Sc": [2.87, 2.9, 3.21], "Al": [2.89, 2.94, 2.95, 2.96, 2.97, 3.0, 3.16, 3.18, 3.44]}, "next_atom_beyond_those_A": 3.75, "Voronoi_volume_A3": 20.4, "from_the_nearest_Al_site_A": 0.16, "Bader_charge_e": -0.65}, "emptiest_Al_site_before_it_was_emptied": {"height_A": 2.32, "neighbours_A": {"Al": [2.73, 2.83, 2.84, 2.87, 2.93, 3.08, 3.17, 3.46, 3.5], "Sc": [2.83, 2.93, 3.09, 3.48]}, "next_atom_beyond_those_A": 3.93, "Voronoi_volume_A3": 18.9}, "nearest_atom_to_that_site_now_A": 2.69, "In_to_that_A": 3.34, "over_the_lowest_form_eV": {"r²SCAN": 0.55}}, {"form": "J", "In": {"height_A": 1.58, "neighbours_A": {"Al": [2.73, 2.87, 2.93, 2.99, 3.12, 3.13], "Sc": [2.9, 3.07, 3.09, 3.14]}, "next_atom_beyond_those_A": 3.86, "Voronoi_volume_A3": 22.0, "from_the_nearest_Al_site_A": 0.25, "Bader_charge_e": -0.92}, "emptiest_Al_site_before_it_was_emptied": {"height_A": 0.89, "neighbours_A": {"Al": [2.73, 2.76, 2.79, 2.8, 2.86, 3.02, 3.12], "Sc": [2.88, 2.88, 2.95, 3.11]}, "next_atom_beyond_those_A": 3.93, "Voronoi_volume_A3": 17.9}, "nearest_atom_to_that_site_now_A": 2.47, "In_to_that_A": 2.47, "over_the_lowest_form_eV": {"r²SCAN": 0.59}}], "main_hops": [{"hop": 1, "between_forms": ["C", "E"], "atoms_that_move_A": [["In", 2.56]], "In_at_the_top": {"height_A": 1.35, "neighbours_A": {"Al": [2.61, 2.75, 2.78, 3.08, 3.15, 3.21], "Sc": [2.82]}, "next_atom_beyond_those_A": 3.44, "Voronoi_volume_A3": 23.6, "Bader_charge_e": -0.85}, "top_over_its_two_ends_eV": {"r²SCAN": [0.66, 0.44]}, "top_over_the_lowest_form_eV": {"r²SCAN": 0.72}}, {"hop": 2, "between_forms": ["H", "J"], "atoms_that_move_A": [["In", 2.27]], "In_at_the_top": {"height_A": 0.47, "neighbours_A": {"Al": [2.59, 3.11, 3.19, 3.21, 3.36], "Sc": [2.88, 2.9]}, "next_atom_beyond_those_A": 3.5, "Voronoi_volume_A3": 24.0, "Bader_charge_e": -0.64}, "top_over_its_two_ends_eV": {"r²SCAN": [0.42, 0.35]}, "top_over_the_lowest_form_eV": {"r²SCAN": 0.94}}, {"hop": 3, "between_forms": ["one that isn't listed", "one that isn't listed"], "atoms_that_move_A": [["Al", 2.7]], "Al_at_the_top": {"height_A": 0.49, "neighbours_A": {"Al": [2.59, 2.83, 2.92, 3.05, 3.36], "Sc": [2.82], "In": [3.17]}, "next_atom_beyond_those_A": 3.41, "Voronoi_volume_A3": 22.6, "Bader_charge_e": -0.13}, "top_over_the_lowest_form_eV": {"r²SCAN": 1.19}}, {"hop": 4, "between_forms": ["one that isn't listed", "one that isn't listed"], "atoms_that_move_A": [["Al", 3.1]], "Al_at_the_top": {"height_A": 0.6, "neighbours_A": {"Al": [2.52, 2.75, 2.86, 2.96], "Sc": [2.65, 2.91], "In": [2.72]}, "next_atom_beyond_those_A": 3.39, "Voronoi_volume_A3": 20.4}, "top_over_the_lowest_form_eV": {"r²SCAN": 1.2}}, {"hop": 5, "between_forms": ["one that isn't listed", "one that isn't listed"], "atoms_that_move_A": [["Al", 2.84]], "Al_at_the_top": {"height_A": 0.12, "neighbours_A": {"Al": [2.48, 2.63], "Sc": [2.74]}, "next_atom_beyond_those_A": 3.07, "Voronoi_volume_A3": 22.2}, "top_over_the_lowest_form_eV": {"r²SCAN": 1.23}}, {"hop": 6, "between_forms": ["one that isn't listed", "one that isn't listed"], "atoms_that_move_A": [["Al", 3.15]], "Al_at_the_top": {"height_A": 0.03, "neighbours_A": {"Al": [2.64, 2.76], "In": [2.66], "Sc": [2.68]}, "next_atom_beyond_those_A": 3.07, "Voronoi_volume_A3": 22.7, "Bader_charge_e": 0.02}, "top_over_the_lowest_form_eV": {"r²SCAN": 1.24}}, {"hop": 7, "between_forms": ["one that isn't listed", "one that isn't listed"], "atoms_that_move_A": [["Al", 3.14]], "Al_at_the_top": {"height_A": 0.62, "neighbours_A": {"Al": [2.52, 2.61, 2.97, 3.03], "Sc": [2.68, 2.91], "In": [2.79]}, "next_atom_beyond_those_A": 3.21, "Voronoi_volume_A3": 20.4}, "top_over_the_lowest_form_eV": {"r²SCAN": 1.25}}, {"hop": 8, "between_forms": ["D", "F"], "atoms_that_move_A": [["Al", 3.12]], "Al_at_the_top": {"height_A": 0.7, "neighbours_A": {"Al": [2.49, 2.68, 2.83, 3.06], "Sc": [2.72, 2.92, 3.26], "In": [2.76]}, "next_atom_beyond_those_A": 3.62, "Voronoi_volume_A3": 20.4}, "top_over_its_two_ends_eV": {"r²SCAN": [1.07, 0.93]}, "top_over_the_lowest_form_eV": {"r²SCAN": 1.25}}, {"hop": 9, "between_forms": ["I", "G"], "atoms_that_move_A": [["Al", 2.82]], "Al_at_the_top": {"height_A": 2.3, "neighbours_A": {"Al": [2.55, 2.7, 2.94, 3.03, 3.13], "Sc": [2.79]}, "next_atom_beyond_those_A": 3.41, "Voronoi_volume_A3": 22.9, "Bader_charge_e": -0.32}, "top_over_its_two_ends_eV": {"r²SCAN": [0.71, 0.74]}, "top_over_the_lowest_form_eV": {"r²SCAN": 1.26}}], "lowest_route_along_[1-10]": {"hops_in_a_repeat": 39, "repeat_A": {"[1-10]": 11.56, "[11-1]": 0.0}, "highest_hop": 8, "migration_barrier_eV": {"r²SCAN": 1.25, "PBEsol": 1.11, "RPBE": 1.09}}, "lowest_route_along_[11-1]": {"hops_in_a_repeat": 14, "repeat_A": {"[1-10]": 0.0, "[11-1]": 7.08}, "highest_hop": 9, "migration_barrier_eV": {"r²SCAN": 1.26, "PBEsol": 1.06, "RPBE": 1.12}}}], "result": {"in the perfect crystal": {"migration_barrier_eV": {"r²SCAN": 1.14, "PBEsol": 1.05, "RPBE": 0.99}}, "along [1-10]": {"migration_barrier_eV": {"r²SCAN": 1.25, "PBEsol": 1.11, "RPBE": 1.09}}, "along [11-1]": {"migration_barrier_eV": {"r²SCAN": 1.26, "PBEsol": 1.06, "RPBE": 1.12}}, "segregation_energy_eV_negative_if_bound": {"r²SCAN": -0.53, "PBEsol": -0.35, "RPBE": -0.36}, "easiest_top_over_the_lowest_state_in_the_perfect_crystal_eV": {"r²SCAN": 0.73, "PBEsol": 0.71, "RPBE": 0.73}, "easiest_direction_less_the_perfect_crystal_eV": {"r²SCAN": 0.11, "PBEsol": 0.02, "RPBE": 0.1}, "agreement": "In r²SCAN and RPBE the migration barrier is higher along the boundary. In PBEsol the difference is within 0.05 eV of zero. They span 0.09 eV, or 82% of the largest.", "with_the_segregation_energy_counted": {"about": "That difference plus the segregation energy is the change in the activation energy of the flux that this defect carries, while it's dilute and in equilibrium with the perfect crystal. A strongly bound one soon fills its sites, and then gains less. Another defect may carry more.", "easiest_direction_less_the_perfect_crystal_eV": {"r²SCAN": -0.42, "PBEsol": -0.34, "RPBE": -0.26}, "agreement": "The methods agree on the sign. In r²SCAN, PBEsol and RPBE that flux has a lower activation energy along the boundary. They span 0.16 eV, or 38% of the largest."}, "log10_rates": {"about": "The common logarithm of (kT/h) exp(−E/kT), per second, with that migration barrier as E. The prefactor is assumed, and entropies and correlation are left out, so it may be off by a few powers of ten. It's for a defect that is already there.", "at_100_C": {"easiest direction": {"r²SCAN": -4.0, "PBEsol": -1.4, "RPBE": -1.8, "spread": 2.6}, "perfect crystal": {"r²SCAN": -2.5, "PBEsol": -1.3, "RPBE": -0.5, "spread": 2.0}}, "at_400_C": {"easiest direction": {"r²SCAN": 3.8, "PBEsol": 5.2, "RPBE": 5.0, "spread": 1.4}, "perfect crystal": {"r²SCAN": 4.6, "PBEsol": 5.3, "RPBE": 5.7, "spread": 1.1}}}}, "structures": {"of": "In in place of Al, with one Al vacancy, at the boundary, relaxed in r²SCAN", "cell_A": [[11.5587, 7.0782, 0.0], [-11.5587, 7.0782, 0.0], [0.0, 0.0, 25.6101]], "boundary_at_z_A": 12.81, "symbols": "Sc Sc Sc Sc Sc Sc Sc Sc Sc Sc Al Al Al Al Al Al Al Al Al Al Al Al Al Al Al Al Al Al Al Al Al Al Al Al Al Al Al Al Al Al Sc Sc Sc Sc Sc Sc Sc Sc Sc Sc Sc Sc Sc Sc Sc Sc Sc Sc Sc Sc Sc Sc Sc Sc Sc Sc Sc Sc Sc Sc Sc Sc Sc Sc Sc Sc Sc Sc Sc Sc Sc Sc Sc Sc Sc Sc Sc Sc Sc Sc Al Al Al Al Al Al Al Al Al Al Al Al Al Al Al Al Al Al Al Al Al Al Al Al Al Al Al Al Al Al Al Al Al Al Al Al Al Al Al Al Al Al Al Al Al Al Al Al Al Al Al Al Al Al Al Al Al Al Al Al Al Al Al Al Al Al Al Al Al Al Al Al Al Al Al Al Al Al Al Al Al Al Al Al Al Al Al Al Al Al Al Al Al Al Al Al Al Al Al Al Al Al Al Al Al Al Al Al Al Al Al Al Al Al Al Al Al Al Al Al Al Al Al Al Al Al Al Al Al Al Al Al Al Al Al Al Al Al Al Al Al Al Al Al Al Al Al Al In", "lowest_form_A": [[0.0, 2.24, 0.12], [2.96, 2.21, 0.86], [8.6, 2.21, 0.86], [2.88, 4.8, 23.65], [8.68, 4.8, 23.65], [0.0, 9.32, 0.12], [2.96, 9.29, 0.86], [8.6, 9.29, 0.86], [2.88, 11.88, 23.65], [8.68, 11.88, 23.65], [4.39, 4.61, 0.35], [7.17, 4.61, 0.35], [1.48, 4.7, 0.42], [10.07, 4.7, 0.42], [5.78, 2.12, 0.87], [1.39, 7.02, 1.83], [10.17, 7.02, 1.83], [7.18, 6.94, 1.86], [4.37, 6.94, 1.86], [5.78, 4.84, 23.7], [0.0, 4.73, 23.75], [10.0, 0.05, 24.72], [7.21, 0.09, 24.72], [4.35, 0.09, 24.72], [1.56, 0.05, 24.72], [4.39, 11.69, 0.35], [7.17, 11.69, 0.35], [1.48, 11.78, 0.42], [10.07, 11.78, 0.42], [5.78, 9.2, 0.87], [1.39, 14.1, 1.83], [10.17, 14.1, 1.83], [7.18, 14.02, 1.86], [4.37, 14.02, 1.86], [5.78, 11.91, 23.7], [0.0, 11.81, 23.75], [10.0, 7.13, 24.72], [7.21, 7.17, 24.72], [4.35, 7.17, 24.72], [1.56, 7.13, 24.72], [5.78, 4.56, 2.78], [0.0, 4.62, 2.78], [8.68, 6.97, 4.36], [2.88, 6.97, 4.35], [0.0, 2.26, 5.98], [5.78, 2.24, 6.0], [2.89, 4.62, 7.75], [8.67, 4.61, 7.75], [5.77, 6.97, 9.34], [-0.01, 6.99, 9.4], [8.68, 2.26, 10.86], [2.88, 2.29, 10.86], [0.02, 4.83, 12.93], [8.52, 4.87, 13.66], [3.05, 4.86, 13.63], [5.78, 2.48, 15.62], [0.01, 2.46, 15.59], [2.88, 0.11, 17.16], [8.68, 0.11, 17.16], [0.0, 4.82, 18.78], [5.78, 4.84, 18.82], [8.67, 2.47, 20.58], [2.89, 2.47, 20.57], [5.78, 0.13, 22.15], [-0.0, 0.1, 22.21], [5.78, 11.64, 2.78], [0.0, 11.7, 2.78], [8.68, 14.04, 4.36], [2.89, 14.04, 4.36], [0.0, 9.34, 5.98], [5.78, 9.32, 6.0], [2.9, 11.69, 7.76], [8.67, 11.69, 7.76], [5.78, 14.02, 9.33], [0.02, 14.07, 9.39], [8.69, 9.36, 10.85], [2.88, 9.36, 10.85], [-0.02, 11.91, 12.93], [8.62, 11.95, 13.68], [2.94, 11.94, 13.67], [5.78, 9.6, 15.59], [-0.01, 9.54, 15.59], [2.89, 7.19, 17.16], [8.67, 7.19, 17.17], [0.0, 11.9, 18.78], [5.78, 11.92, 18.81], [8.67, 9.55, 20.57], [2.89, 9.55, 20.57], [5.78, 7.21, 22.14], [0.0, 7.18, 22.21], [8.66, 4.57, 2.74], [2.9, 4.57, 2.74], [1.42, 2.22, 3.41], [10.14, 2.22, 3.41], [7.22, 2.2, 3.47], [4.34, 2.2, 3.47], [0.0, 6.98, 4.35], [5.78, 6.96, 4.36], [1.45, 4.62, 5.22], [10.12, 4.62, 5.22], [7.23, 4.61, 5.22], [4.33, 4.61, 5.22], [8.68, 2.25, 5.98], [2.88, 2.26, 5.99], [4.32, 6.96, 6.85], [7.23, 6.96, 6.86], [10.12, 6.97, 6.86], [1.44, 6.97, 6.86], [0.0, 4.62, 7.74], [5.77, 4.6, 7.72], [7.24, 2.2, 8.46], [4.33, 2.23, 8.48], [10.13, 2.25, 8.48], [1.44, 2.25, 8.48], [8.68, 6.99, 9.36], [2.89, 6.97, 9.37], [1.47, 4.69, 10.35], [10.13, 4.69, 10.33], [4.29, 4.68, 10.44], [5.75, 2.21, 10.91], [0.01, 2.35, 10.96], [1.55, 7.03, 11.9], [4.33, 7.02, 11.92], [7.24, 7.1, 11.97], [10.01, 7.03, 11.9], [7.15, 2.38, 13.19], [4.4, 2.38, 13.19], [10.06, 2.38, 13.23], [1.5, 2.38, 13.23], [10.19, 0.05, 14.63], [1.38, 0.05, 14.63], [4.37, 0.11, 14.68], [7.19, 0.11, 14.69], [2.92, 2.52, 15.56], [8.64, 2.52, 15.56], [10.12, 4.86, 16.21], [1.44, 4.86, 16.2], [4.36, 4.87, 16.28], [7.2, 4.87, 16.29], [-0.0, 0.09, 17.15], [5.78, 0.1, 17.18], [10.11, 2.46, 18.03], [1.45, 2.46, 18.03], [4.33, 2.46, 18.05], [7.23, 2.46, 18.05], [2.89, 4.82, 18.79], [8.68, 4.82, 18.79], [7.24, 0.12, 19.67], [4.32, 0.12, 19.67], [1.44, 0.11, 19.68], [10.12, 0.11, 19.68], [0.0, 2.46, 20.55], [5.78, 2.49, 20.57], [4.33, 4.86, 21.28], [7.23, 4.86, 21.28], [1.43, 4.83, 21.28], [10.13, 4.83, 21.28], [2.9, 0.12, 22.19], [8.66, 0.12, 22.19], [10.06, 2.38, 23.18], [1.49, 2.38, 23.18], [4.36, 2.42, 23.29], [7.2, 2.42, 23.29], [8.66, 11.65, 2.74], [2.9, 11.65, 2.74], [1.42, 9.3, 3.41], [10.14, 9.3, 3.41], [7.22, 9.28, 3.47], [4.34, 9.28, 3.47], [0.0, 14.06, 4.35], [5.78, 14.04, 4.35], [1.45, 11.7, 5.22], [10.11, 11.7, 5.22], [7.23, 11.69, 5.22], [4.34, 11.69, 5.23], [8.68, 9.33, 5.99], [2.88, 9.34, 5.98], [4.33, 14.03, 6.86], [7.23, 14.03, 6.86], [10.12, 14.05, 6.87], [1.44, 14.05, 6.87], [0.0, 11.7, 7.74], [5.78, 11.67, 7.74], [7.23, 9.31, 8.47], [4.33, 9.31, 8.47], [10.14, 9.33, 8.48], [1.43, 9.33, 8.48], [8.66, 14.03, 9.38], [2.91, 14.04, 9.39], [1.5, 11.78, 10.38], [10.07, 11.78, 10.37], [7.2, 11.74, 10.47], [4.36, 11.74, 10.48], [5.78, 9.32, 10.89], [-0.0, 9.42, 10.96], [1.56, 14.11, 11.92], [4.34, 14.05, 11.92], [7.21, 14.05, 11.92], [10.01, 14.1, 11.92], [7.17, 9.59, 13.17], [4.39, 9.57, 13.16], [10.08, 9.45, 13.23], [1.48, 9.45, 13.22], [5.78, 12.04, 13.68], [10.16, 7.12, 14.63], [1.4, 7.12, 14.63], [4.39, 7.21, 14.64], [7.18, 7.22, 14.66], [2.9, 9.56, 15.54], [8.66, 9.57, 15.54], [10.15, 11.93, 16.21], [1.41, 11.93, 16.21], [4.33, 11.94, 16.29], [7.23, 11.94, 16.29], [0.01, 7.17, 17.15], [5.78, 7.2, 17.16], [10.11, 9.53, 18.03], [1.44, 9.53, 18.03], [4.33, 9.54, 18.03], [7.22, 9.54, 18.04], [2.88, 11.9, 18.8], [8.68, 11.9, 18.8], [7.23, 7.21, 19.67], [4.33, 7.2, 19.67], [1.44, 7.19, 19.67], [10.12, 7.19, 19.67], [0.0, 9.54, 20.55], [5.78, 9.56, 20.56], [4.33, 11.94, 21.28], [7.23, 11.94, 21.28], [1.43, 11.91, 21.28], [10.13, 11.91, 21.28], [2.9, 7.2, 22.19], [8.66, 7.2, 22.19], [10.06, 9.46, 23.18], [1.49, 9.46, 23.18], [4.36, 9.49, 23.29], [7.2, 9.5, 23.29], [7.2, 4.68, 10.58]], "top_of_the_easiest_route_A": [[0.0, 2.24, 0.12], [2.96, 2.21, 0.86], [8.6, 2.21, 0.86], [2.88, 4.8, 23.65], [8.68, 4.8, 23.65], [0.0, 9.32, 0.12], [2.96, 9.29, 0.86], [8.6, 9.29, 0.86], [2.88, 11.88, 23.65], [8.68, 11.88, 23.65], [4.39, 4.61, 0.35], [7.17, 4.61, 0.35], [1.48, 4.7, 0.42], [10.07, 4.7, 0.42], [5.78, 2.12, 0.87], [1.39, 7.02, 1.83], [10.17, 7.02, 1.83], [7.18, 6.94, 1.86], [4.37, 6.94, 1.86], [5.78, 4.84, 23.7], [0.0, 4.73, 23.75], [10.0, 0.05, 24.72], [7.21, 0.09, 24.72], [4.35, 0.09, 24.72], [1.56, 0.05, 24.72], [4.39, 11.69, 0.35], [7.17, 11.69, 0.35], [1.48, 11.78, 0.42], [10.07, 11.78, 0.42], [5.78, 9.2, 0.87], [1.39, 14.1, 1.83], [10.17, 14.1, 1.83], [7.18, 14.02, 1.86], [4.37, 14.02, 1.86], [5.78, 11.91, 23.7], [0.0, 11.81, 23.75], [10.0, 7.13, 24.72], [7.21, 7.17, 24.72], [4.35, 7.17, 24.72], [1.56, 7.13, 24.72], [5.78, 4.56, 2.78], [0.0, 4.61, 2.78], [8.67, 6.97, 4.36], [2.88, 6.97, 4.35], [-0.0, 2.25, 5.97], [5.78, 2.24, 6.0], [2.89, 4.61, 7.75], [8.66, 4.61, 7.77], [5.76, 6.98, 9.38], [-0.02, 7.0, 9.38], [8.64, 2.26, 10.83], [2.88, 2.27, 10.85], [-0.04, 4.75, 12.92], [8.61, 4.86, 13.67], [2.96, 4.84, 13.7], [5.78, 2.51, 15.59], [0.0, 2.44, 15.59], [2.89, 0.12, 17.17], [8.67, 0.11, 17.18], [-0.0, 4.81, 18.79], [5.79, 4.84, 18.81], [8.67, 2.47, 20.57], [2.9, 2.47, 20.57], [5.78, 0.13, 22.14], [0.0, 0.1, 22.22], [5.78, 11.64, 2.78], [-0.0, 11.7, 2.78], [8.67, 14.04, 4.35], [2.88, 14.04, 4.36], [-0.0, 9.34, 5.97], [5.78, 9.32, 5.99], [2.89, 11.68, 7.76], [8.67, 11.68, 7.74], [5.78, 14.03, 9.32], [-0.0, 14.05, 9.41], [8.68, 9.35, 10.85], [2.9, 9.38, 10.84], [0.06, 11.84, 12.96], [8.59, 11.92, 13.66], [3.03, 11.84, 13.63], [5.74, 9.6, 15.53], [0.06, 9.5, 15.51], [2.88, 7.2, 17.14], [8.68, 7.18, 17.16], [0.0, 11.9, 18.79], [5.79, 11.92, 18.81], [8.67, 9.55, 20.57], [2.9, 9.55, 20.58], [5.78, 7.21, 22.14], [0.0, 7.18, 22.21], [8.66, 4.57, 2.75], [2.9, 4.57, 2.74], [1.42, 2.22, 3.41], [10.13, 2.22, 3.41], [7.22, 2.2, 3.47], [4.34, 2.2, 3.47], [0.0, 6.98, 4.34], [5.78, 6.96, 4.36], [1.44, 4.62, 5.22], [10.11, 4.62, 5.22], [7.22, 4.62, 5.23], [4.34, 4.61, 5.23], [8.67, 2.26, 5.98], [2.88, 2.25, 5.99], [4.33, 6.96, 6.86], [7.23, 6.96, 6.88], [10.12, 6.96, 6.87], [1.44, 6.97, 6.86], [-0.0, 4.62, 7.73], [5.78, 4.6, 7.77], [7.22, 2.22, 8.46], [4.32, 2.22, 8.47], [10.13, 2.26, 8.49], [1.43, 2.24, 8.48], [8.65, 6.95, 9.4], [2.91, 6.97, 9.32], [1.46, 4.64, 10.28], [10.05, 4.68, 10.39], [7.18, 4.67, 10.49], [4.33, 4.7, 10.52], [5.77, 2.25, 10.9], [-0.0, 2.32, 10.96], [4.4, 7.06, 11.96], [7.23, 7.0, 11.93], [10.02, 6.99, 11.93], [7.17, 2.44, 13.16], [4.39, 2.45, 13.16], [10.01, 2.35, 13.21], [1.5, 2.35, 13.23], [5.79, 4.94, 13.65], [10.12, 0.05, 14.62], [1.42, 0.02, 14.62], [4.38, 0.12, 14.66], [7.18, 0.12, 14.68], [2.91, 2.49, 15.56], [8.67, 2.5, 15.55], [10.14, 4.82, 16.22], [1.44, 4.81, 16.26], [4.35, 4.87, 16.29], [7.22, 4.87, 16.28], [0.01, 0.08, 17.16], [5.79, 0.12, 17.17], [10.13, 2.46, 18.0], [1.44, 2.45, 18.04], [4.34, 2.47, 18.04], [7.23, 2.47, 18.04], [2.88, 4.83, 18.79], [8.68, 4.82, 18.79], [7.24, 0.13, 19.67], [4.33, 0.13, 19.67], [1.44, 0.1, 19.68], [10.12, 0.11, 19.68], [0.0, 2.46, 20.56], [5.78, 2.49, 20.56], [4.33, 4.86, 21.28], [7.23, 4.86, 21.28], [1.43, 4.83, 21.28], [10.13, 4.84, 21.29], [2.9, 0.12, 22.19], [8.66, 0.13, 22.19], [10.07, 2.38, 23.18], [1.49, 2.38, 23.18], [4.36, 2.42, 23.29], [7.2, 2.42, 23.29], [8.66, 11.65, 2.74], [2.9, 11.65, 2.74], [1.42, 9.3, 3.41], [10.13, 9.3, 3.41], [7.22, 9.28, 3.47], [4.33, 9.28, 3.47], [-0.0, 14.06, 4.35], [5.78, 14.04, 4.35], [1.44, 11.7, 5.22], [10.11, 11.7, 5.22], [7.23, 11.69, 5.22], [4.33, 11.69, 5.22], [8.68, 9.32, 5.99], [2.88, 9.33, 5.99], [4.32, 14.03, 6.85], [7.22, 14.03, 6.85], [10.11, 14.05, 6.86], [1.44, 14.04, 6.87], [-0.01, 11.69, 7.75], [5.78, 11.67, 7.74], [7.21, 9.31, 8.49], [4.33, 9.31, 8.46], [10.13, 9.32, 8.48], [1.43, 9.33, 8.48], [8.65, 14.03, 9.36], [2.9, 14.03, 9.38], [1.49, 11.75, 10.37], [10.08, 11.76, 10.33], [7.22, 11.73, 10.42], [4.37, 11.73, 10.43], [5.75, 9.39, 10.96], [0.0, 9.46, 11.01], [1.57, 14.07, 11.92], [4.35, 14.04, 11.91], [7.17, 14.03, 11.91], [9.93, 14.07, 11.91], [7.21, 9.52, 13.17], [2.57, 8.96, 13.51], [10.06, 9.4, 13.24], [5.81, 12.06, 13.67], [10.21, 7.1, 14.64], [1.25, 6.97, 14.71], [4.42, 7.16, 14.69], [7.17, 7.22, 14.66], [2.92, 9.79, 15.84], [8.65, 9.58, 15.56], [10.15, 11.93, 16.21], [1.39, 11.97, 16.18], [4.38, 12.0, 16.26], [7.23, 11.94, 16.28], [-0.01, 7.17, 17.18], [5.79, 7.2, 17.16], [10.11, 9.53, 18.03], [1.41, 9.52, 18.06], [4.38, 9.53, 18.08], [7.22, 9.54, 18.02], [2.89, 11.89, 18.77], [8.68, 11.9, 18.8], [7.23, 7.21, 19.66], [4.32, 7.2, 19.66], [1.44, 7.19, 19.67], [10.12, 7.19, 19.68], [-0.0, 9.54, 20.56], [5.79, 9.57, 20.57], [4.33, 11.94, 21.28], [7.23, 11.94, 21.28], [1.43, 11.91, 21.28], [10.13, 11.91, 21.29], [2.9, 7.2, 22.19], [8.66, 7.2, 22.19], [10.06, 9.46, 23.18], [1.49, 9.46, 23.18], [4.36, 9.49, 23.29], [7.2, 9.49, 23.29], [1.48, 7.0, 11.92]]}, "run_times": ["search for forms and paths on the learned potential PET-MAD (239 atoms): 2,574 s on 16 vCPUs (Intel Xeon).", "r²SCAN relaxations of forms, paths and saddles in the DFT code, 20 runs (239 atoms): 19 to 89 s each on one H100.", "force constants on the learned potential PET-MAD, from which DFT's optimiser starts, 16 runs (239 atoms): 151 to 727 s each on 8 vCPUs (AMD EPYC, Intel Xeon).", "search for forms and paths on the learned potential PET-MAD, 13 runs (107 to 239 atoms): 3 to 260 s each on 8 vCPUs (AMD EPYC, Intel Xeon).", "r²SCAN single point, with a search for lower electronic states, in the DFT code, 19 runs (239 atoms): 47 to 73 s each on one H100.", "PBEsol stresses of the perfect crystal, for its lattice, in the DFT code (4 atoms): 5 s on 16 vCPUs (AMD EPYC).", "PBEsol single point, with a search for lower electronic states, in the DFT code, 6 runs (239 atoms): 23 to 31 s each on one H100.", "RPBE stresses of the perfect crystal, for its lattice, in the DFT code (4 atoms): 5 s on 16 vCPUs (AMD EPYC).", "RPBE single point, with a search for lower electronic states, in the DFT code, 6 runs (239 atoms): 26 to 33 s each on one H100.", "r²SCAN single point, with a search for lower electronic states, in the DFT code (240 atoms): 1,085 s on 16 vCPUs (AMD EPYC).", "PBEsol single point, with a search for lower electronic states, in the DFT code (240 atoms): 476 s on 16 vCPUs (AMD EPYC).", "RPBE single point, with a search for lower electronic states, in the DFT code (240 atoms): 555 s on 16 vCPUs (AMD EPYC).", "r²SCAN relaxations of forms, paths and saddles in the DFT code, 5 runs (107 atoms): 31 to 471 s each on 8 vCPUs (AMD EPYC 9755).", "r²SCAN single point, with a search for lower electronic states, in the DFT code, 6 runs (107 to 108 atoms): 281 to 429 s each on 8 vCPUs (AMD EPYC 9755, Intel Xeon).", "PBEsol single point, with a search for lower electronic states, in the DFT code, 3 runs (107 to 108 atoms): 85 to 102 s each on 8 vCPUs (AMD EPYC, AMD EPYC 9755).", "RPBE single point, with a search for lower electronic states, in the DFT code, 3 runs (107 to 108 atoms): 86 to 98 s each on 8 vCPUs (AMD EPYC, AMD EPYC 9755)."]}